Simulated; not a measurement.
{"property": "segregation of a dopant, solute or vacancy to a planar fault", "host": "Cu", "host_structure": "fcc", "fault": "intrinsic stacking fault on (1 1 1)", "guest": "interstitial B", "series": ["Interstitials at the intrinsic stacking fault on (1 1 1) in fcc Cu"], "definition": "A segregation energy is that of the cell with the guest at a site, less that with it at the reference, 10.3 Å from the fault's middle. A negative one means that the fault binds the guest.", "method": "r²SCAN, with plane waves and PAW, in a fixed periodic cell of 132 sites, in which the faults lie 23 Å apart and the guest 8.8 Å from its images. The learned potential PET-MAD, which knows no charge, relaxed 13 starts, in the empty spheres near the fault and far from it. r²SCAN relaxed every atom from 4 starts, among them the potential's lowest forms, keeping each start's symmetry. The plane waves faded out smoothly about a cutoff of 450 eV, with Gaussian smearing of 0.2 eV, and energies are taken to zero width. It was relaxed on 4×4×1 k-points, and its energy is on 7×7×2. The DFT code's search for lower electronic states ran on each final structure, on the coarser mesh, and included magnetic ones. PBEsol and RPBE repeated the main sites as single points on r²SCAN's structures, at 360 and 360 eV. The structures were scaled by 0.997 for PBEsol and 1.027 for RPBE, which brings the pure host to that functional's own volume. There is no spin–orbit coupling, and no vibration or temperature. Neighbours are listed out to 3.08 Å, or to 1.22 times the nearest one's distance if that is more.", "known_errors": "These segregation energies haven't been checked against measurements. Wider or longer cells, or denser k-meshes, moved the energies of ten substitutional solutes in nonmagnetic elemental metals by 0.005 eV (5%) on average, and at most by 0.02. Larger cells weren't tried in compounds. A search with three times the starts and no symmetry changed one of 13 cases drawn at random, none of them an interstitial, by over 0.01 eV. That was Ni in TiN, by 0.06, which can leave its site in several directions. A metal's expansion is an estimate, corrected by the finer mesh's stress and a guessed stiffness, and can differ by 0.05 Å from its relaxed structure's.", "segregation_energy_on_the_lowest_site_found_in_the_fault's_own_layers_eV": {"r2SCAN": -0.14, "PBEsol": -0.144, "RPBE": -0.11}, "agreement": "The methods agree on the sign. They span 0.034, or 26% of their mean size.", "sites": [{"height_ang": 0.0, "segregation_energy_eV": {"r2SCAN": -0.14, "PBEsol": -0.144, "RPBE": -0.11}, "r2SCAN": {"neighbours_ang": "6 Cu at 1.943", "bader_charge_e": -0.25, "segregation_on_the_coarser_mesh_eV": -0.105}}, {"height_ang": -2.08, "segregation_energy_eV": {"r2SCAN": -0.076}, "r2SCAN": {"neighbours_ang": "3 Cu at 1.938, 3 Cu at 1.943", "bader_charge_e": -0.25, "segregation_on_the_coarser_mesh_eV": -0.053}}, {"height_ang": -4.13, "segregation_energy_eV": {"r2SCAN": -0.011}, "r2SCAN": {"neighbours_ang": "6 Cu at 1.940", "bader_charge_e": -0.25, "segregation_on_the_coarser_mesh_eV": -0.001}}, {"height_ang": -10.33, "role": "the reference", "stands_at_eV": 0.0, "r2SCAN": {"neighbours_ang": "6 Cu at 1.940", "bader_charge_e": -0.25}}], "relaxation_volume_at_the_reference_from_the_cell's_pressure_r2SCAN_ang3": 10.3, "clean_fault_r2SCAN": {"energy_mJ_per_m2": 50.4, "expansion_along_the_normal_ang": 0.01, "volume_for_each_site_ang3": 11.43}, "perfect_crystal_r2SCAN": {"space_group": "Fm-3m (225)", "unstrained_cell_to_which_the_indices_refer": {"a_ang": 3.576, "b_ang": 3.576, "c_ang": 3.576, "alpha": 90.0, "beta": 90.0, "gamma": 90.0}, "bulk_modulus_at_fixed_shape_and_sites_GPa": 162}, "structures_r2SCAN": {"about": "The atoms are those nearest the guest, in Å from it, with z along the fault's normal.", "cell_ang": [[7.585, -4.379, 0.0], [0.0, 8.759, 0.0], [0.0, 0.0, 22.719]], "at_a_height_of_0.0_ang": ["B 0.000 0.000 0.000", "Cu 1.353 0.781 -1.154", "Cu -1.353 -0.781 1.154", "Cu 0.000 -1.563 -1.154", "Cu 1.353 -0.781 1.154", "Cu -1.353 0.781 -1.154", "Cu 0.000 1.563 1.154", "Cu 2.526 1.459 1.036", "Cu -2.526 -1.459 -1.036", "Cu 0.000 -2.917 1.036", "Cu 2.526 -1.459 -1.036", "Cu -2.526 1.459 1.036", "Cu 0.000 2.917 -1.036", "Cu 1.268 0.732 3.162", "Cu -1.268 -0.732 -3.162", "Cu 1.268 -0.732 -3.162", "Cu 0.000 -1.465 3.162", "Cu 0.000 1.465 -3.162", "Cu -1.268 0.732 3.162", "Cu 1.267 -3.677 -1.049", "Cu 2.550 -2.936 1.049", "Cu -2.550 2.936 -1.049", "Cu -1.267 3.677 1.049", "Cu 2.564 1.480 -3.157", "Cu -2.564 -1.480 3.157", "Cu 0.000 -2.960 -3.157", "Cu 2.564 -1.480 3.157", "Cu -2.564 1.480 -3.157", "Cu 0.000 2.960 3.157"], "at_the_reference": ["B 0.000 0.000 0.000", "Cu -1.361 -0.786 -1.137", "Cu 1.361 0.786 1.137", "Cu 0.000 1.572 -1.137", "Cu 1.361 -0.786 -1.137", "Cu 0.000 -1.572 1.137", "Cu -1.361 0.786 1.137", "Cu 2.530 1.461 -1.040", "Cu -2.530 -1.461 1.040", "Cu 0.000 -2.921 -1.040", "Cu 2.530 -1.461 1.040", "Cu -2.530 1.461 -1.040", "Cu 0.000 2.921 1.040", "Cu 0.000 0.000 3.143", "Cu 0.000 0.000 -3.143", "Cu -1.271 3.675 -1.044", "Cu 1.271 -3.675 1.044", "Cu 2.547 -2.938 -1.044", "Cu -2.547 2.938 1.044", "Cu 1.265 2.212 3.144", "Cu 1.283 2.202 -3.144", "Cu 2.549 -0.011 3.144", "Cu 2.549 0.011 -3.144", "Cu -1.283 -2.202 3.144", "Cu -1.265 -2.212 -3.144", "Cu 1.283 -2.202 3.144", "Cu 1.265 -2.212 -3.144", "Cu -2.549 -0.011 3.144", "Cu -2.549 0.011 -3.144", "Cu -1.265 2.212 3.144"]}, "run_times": ["r²SCAN relaxation of the perfect crystal, in the DFT code (1 atoms): 12 s on 8 vCPUs (AMD EPYC).", "r²SCAN relaxation of a fault, with single points of it and of the perfect crystal, in the DFT code (11 atoms): 221 s on 16 vCPUs (AMD EPYC).", "a search of a guest's sites and forms on the learned potential PET-MAD (132 atoms): 63 s on 16 vCPUs (Intel Xeon).", "r²SCAN runs of the wide cell without a guest, in the DFT code, 2 runs (132 atoms): 40 to 160 s each on 16 vCPUs (AMD EPYC).", "r²SCAN relaxation and single point of a guest at one site, in the DFT code, 4 runs (133 atoms): 602 to 1,395 s each on 16 vCPUs (AMD EPYC).", "PBEsol search for the perfect crystal's volume, in the DFT code (1 atoms): 4 s on 8 vCPUs (AMD EPYC).", "PBEsol single points on r²SCAN's structures, in the DFT code, 2 runs (133 atoms): 221 to 347 s each on 16 vCPUs (AMD EPYC).", "RPBE search for the perfect crystal's volume, in the DFT code (1 atoms): 6 s on 8 vCPUs (AMD EPYC).", "RPBE single points on r²SCAN's structures, in the DFT code, 2 runs (133 atoms): 268 to 429 s each on 16 vCPUs (AMD EPYC)."]}